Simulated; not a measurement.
{"formula": "Ra3RhO6", "space_group": "C2/m", "property": "orbital make-up of the electronic states", "method": {"name": "r²SCAN, with Löwdin's projections of the states", "program": "our DFT code", "known_error": "In our tests on 61 crystals, our DFT code and VASP agreed within 0.05 eV on a centre and 1 point on a share nine times in ten, but another choice of orbitals often changes a share by 10 to 60% of itself, and typically moves a centre by 0.1 eV, or by 0.3 for an early metal's d and 0.7 for a metal's p."}, "notes": ["Our DFT code projects the states on free atoms' orbitals, made orthogonal by Löwdin's method, and our own script averages over energy, so counts and shares are approximate.", "A shell's centre is the mean energy of the middle 80% of its filled states, over all its element's atoms, and its marks are the means around their 10% and 90% points. Its count includes its share of the bonds, so a formally empty shell has one too.", "What a shell has below the lowest energy that is counted, as in the 2s bands of N, O and F, is left out, so its count can be short.", "Energies are from the valence-band top, and states are counted down to −12 eV. A shell may have gaps between its marks, so its centre is a mean and needn't be a level. Weight in a distant band can pull a mark far out, and the centre too.", "The shares of the highest filled and the lowest empty state are means over any states that are degenerate with them. Those within 0.3 eV can differ, since a flatter band nearby can outweigh that state.", "The rest of the states lies in shells that aren't named, such as most elements' outer s, or in no orbital, as between the atoms. Most metals' empty p shells aren't projected on, so their neighbours' counts and shares take in part of that weight.", "The empty d shell of Ra is projected on for the shares, and not for the counts.", "The d shell of Ra is wide enough to take in part of the neighbours' states, so its weight in the filled states can be too high.", "The values leave out spin–orbit coupling.", "The remaining notes are on the crystal's structure and ground state.", "Nearly all the compounds of Ra from which the hull is built are copies of like elements' compounds, so a missing competing phase is likelier than usual.", "The magnetic orders were compared without spin–orbit coupling, which is strong on Rh, and can change which is lowest.", "r²SCAN can choose the wrong magnetic order, or give one to a crystal that really has none."], "caution": "The crystal's structure or ground state is in some doubt; see the notes after the results.", "structure": {"cell": {"a": 10.655, "b": 6.152, "c": 6.483, "beta": 123.18}, "sites": [["Ra", "2a", 0, 0, 0], ["Ra", "4i", 0.2395, 0, 0.7255], ["Rh", "2d", 0, 0.5, 0.5], ["O", "4i", 0.2954, 0, 0.2182], ["O", "8j", 0.05, 0.2773, 0.3445]], "relaxed_in": "r²SCAN", "starting_structure": "a guess, made by putting other elements into another crystal's structure, with its cell estimated from like compounds, by learned potentials and a fit to DFT's volumes"}, "values": {"filled_shells": {"Rh 4d": {"electrons_per_atom": 6.4, "centre_eV": -4.64, "lower_mark_eV": -5.5, "upper_mark_eV": -1.2}, "O 2p": {"electrons_per_atom": 5.1, "centre_eV": -1.84, "lower_mark_eV": -5.0, "upper_mark_eV": -0.5}}, "shares_within_0.3_eV_of_the_valence_band_top_percent": {"O 2p": 88, "Rh 4d": 5, "Ra 6d": 3, "the rest": 4}, "shares_within_0.3_eV_of_the_conduction_band_bottom_percent": {"Rh 4d": 46, "O 2p": 43, "Ra 6d": 7, "the rest": 4}, "shares_of_the_highest_filled_state_percent": {"O 2p": 94, "Ra 6d": 1, "Rh 4d": 1, "the rest": 4}, "shares_of_the_lowest_empty_state_percent": {"Rh 4d": 47, "O 2p": 35, "Ra 6d": 13, "the rest": 5}}, "ground_state": {"method": "r²SCAN", "program": "our DFT code", "energy_above_hull_meV_per_atom": 28, "magnetic_order": "antiferromagnetic"}, "notes_on_the_results": {"notes": ["The remaining notes are on the crystal's structure and ground state.", "Without a U, the gap in r²SCAN of a compound with moments on an open d shell can be several times too narrow."]}, "run_times": {"this_property": ["Our DFT code, r²SCAN single point with density of states, 2 runs (20 atoms, 100 k-points, 567-point k-mesh for the density of states, spin-polarised): 2.5 to 3.7 min each on 16 vCPUs (Intel Xeon).", "Of these, the runs added for the analysis of the shells (methods run: r²SCAN) used 40 vCPU-minutes.", "Of these, the runs added for the analysis of the band edges (methods run: r²SCAN) used 59 vCPU-minutes.", "A calculation may also rest on runs that weren't added for it."]}}